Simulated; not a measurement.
{"film": "amorphous In–Ga–Zn oxide (In:Ga:Zn = 2:1:1)", "defect": "an oxygen vacancy", "series": "Oxygen vacancies in amorphous In–Ga–Zn oxide (In:Ga:Zn = 2:1:1), from site to site", "method": "Plane-wave PAW DFT in our DFT code, at the one k-point (¼, ¼, ¼) and at the film's own fixed lattice. r²SCAN found the structures, with the middle of a smooth cutoff at 330 eV in the searches and then at 540 eV. HSE06, DD-PBE0 and HISS are single points at those structures, at 510 eV. DD-PBE0 has 1/ε∞ = 0.267 of exact exchange, by the film's calculated ε∞, and HISS is a double range-separated hybrid. An even number of electrons was relaxed without spin, and then tested for a lower magnetic state in r²SCAN, but in the hybrids only at saddles with a narrow gap. \"HSE06, relaxed\" is no single point, but has each structure converged again in HSE06. At each charge DFT relaxed starting structures about the site, and for a full shell that stayed there a learned potential proposed more. The lowest form at the site was taken, which needn't be the lowest in the cell. Where hops were searched, it then settled, step by step, into any lower minimum that it reaches with its electrons kept, either over less than 0.2 eV or, if that minimum is no hop away, by a way no higher than its lowest hop. Values are for the settled form unless they say otherwise. A vacancy lies at that O site of the perfect film which is left over when all O are matched to those by the least movement, so it can move while trapped electrons stay on some of the same metals. An ionised one often settles at another site, and its main level then includes that move. Annealing, which wasn't done, would let an ionised one find lower sites and the glass close up further about it, and so raise its levels. A hop moves an O or H by over 1.5 Å to another site, or changes what an H is bonded to. It keeps any trapped electrons at every minimum and saddle on its way, and in r²SCAN has a barrier back of at least 0.15 eV. Its barrier is r²SCAN's highest saddle over the start, with no zero-point energy or correction for images. Where it has several, those within 0.1 eV of that one were tested too, and some lower ones, as where its prefactor is large. Its rate adds the waiting time over any of them that lengthens the wait by a quarter or more in some method. An untested one may still be the slowest. A rate is along that one way, and counts no time in any minimum but the start. A hop's end may fall further. A single hop may be undone, so these aren't the activation energies of diffusion. Climbing-image nudged elastic bands (NEBs) ran towards the likeliest neighbouring minima. A saddle was sought at each hump, and any that converged was relaxed down both sides, until saddles, or NEBs with no hump, joined the two ends, or a few rounds had run. The lowest hops found are given, with each sort of end in turn. Rates are from harmonic transition-state theory with quantum modes and no thermal expansion, times Skodje and Truhlar's tunnelling factor for a parabolic barrier. A prefactor is one saddle's rate divided by exp(−barrier/kT), so it includes the zero-point energy, which the barrier leaves out. Every method's rate has r²SCAN's prefactor, in which any other mode within 15 cm⁻¹ of zero counts as 15. The modes are the whole cell's, at the lower cutoff. Structures and charges are r²SCAN's. In, Ga and Zn count as bonded to O within 2.65, 2.35 and 2.5 Å, and to H within 2.45, 2.2 and 2.25. A bond to O is broken or made if it passes that by 0.15 Å on both sides. Coordinates are in Å from the O, the vacant site, the H or the middle of two H.", "film's_making": "The film is modelled by 8 cubic, periodic and stoichiometric cells of 171 atoms, with no surface and no hydrogen of their own. A learned potential cooled each from a melt, at 10 K/ps from 1,900 to 700 K, at no pressure. r²SCAN relaxed the cells to zero pressure, though a cube keeps a shear stress of about 1 GPa, and aged them: it put a vacancy (neutral, and +2) or a proton at each O, or a hydride beside each metal atom, relaxed, undid that and relaxed again, and kept any form that was over 0.04 eV lower with no O–O or metal–metal bond. A wider search can still find lower ones. A sputtered or ALD film isn't made so, and its structure may differ.", "known_errors": "At 34 sites r²SCAN's search was repeated with twice the effort and another seed. Of their 50 lowest barriers, 37 stayed within 0.05 eV. The rest moved by a median of 24%, and three several-fold, mostly as the defect began in another form. At the full cutoff and with opposite finite differences, 12 hops' r²SCAN prefactors moved by 0.08 of a decade (root mean square; 20%), but the harmonic approximation itself wasn't tested. Converged again in cells eight times as large, in r²SCAN at the lower cutoff, 61 barriers moved by 0.10 eV (root mean square; 12% of their mean), and most where the defect rearranges the film widely. Nine more had saddles whose filled level lay over r²SCAN's conduction edge or within 0.3 eV of it, and at least four of those ionised. Even with their electrons kept at the defect, the nine fell by 25% on average (17% in HSE06 at those structures), and two by over 75%. At the same structures, 31 r²SCAN barriers differed in VASP by 0.05 eV (root mean square; 6%). Against the RPA at the same structures, 36 barriers of defects with H were on average 12% lower in r²SCAN, and 7 to 8% in HSE06 and DD-PBE0, while HISS's scattered by 12%. For 24 of bare vacancies, the root mean square difference was 5% in HSE06 and DD-PBE0, 10% in r²SCAN and 14% in HISS. ", "lab_check": "We found no measured barrier or rate that is known to be this defect's, so these values are unchecked. Models of films' anneals and transistors' drift that were built on like calculations have missed their tests against measurements.", "cell": {"atoms": "In36 Ga18 Zn18 O99", "side_Å": 13.0, "film's_density_g/cm³": 6.1}, "site": "cell 4, site 159 (In4), an O that was chosen at random, apart from its cell's others", "charges": [{"charge": "+2", "start": {"vacant_O_site_in_the_perfect_film,_which_isn't_the_chosen_one": {"its_metals_(and_how_many_O_each_has)": "Zn at 1.97 Å (5 O), In at 2.10 Å (5 O), In at 2.21 Å (5 O), In at 2.48 Å (5 O)", "Bader_charge_e": -1.28, "electron's_potential_energy_over_the_mean_at_O_eV": 0.32}}, "search": "20 relaxations at neighbouring places, 32 NEBs and 42 saddles", "hops": [{"hop": "the vacancy moves", "saddles_on_the_way": 2, "at_the_highest": "a rearrangement on the way", "film's_change": {"furthest_move": "O by 1.94 Å", "move_over_0.5_Å": "3 O and 1 Ga", "bonds_broken": "2 In–O and 1 Ga–O", "bonds_made": "2 In–O, 1 Ga–O and 1 Zn–O"}, "saddle": {"its_unstable_mode_moves_most": "O", "moving_O's_metals": "In at 2.01 Å (4 O), In at 2.18 Å (6 O)", "atoms_within_3.5_Å_of_the_moving_O_xyz": "O 0.00 0.00 0.00; In 1.97 -0.33 0.28; In -1.93 -0.19 -1.01; Ga -0.10 2.29 -0.97; O -1.77 1.85 -0.34; In -1.45 -1.82 1.66; O -2.68 -0.07 1.30; O -2.02 -2.28 -0.27; In -1.80 1.76 1.88; O 1.31 2.87 0.03; O -0.02 1.71 -2.71; O 0.32 -1.79 2.69; O 2.46 0.15 2.28; O -1.51 -0.98 -2.92; O 2.42 -2.34 0.69", "imaginary_wavenumber_cm⁻¹": 154}, "end": {"metals_about_the_emptied_site": "In2Ga"}, "end_over_the_start_eV": {"r²SCAN": 0.19, "HSE06": 0.32, "DD-PBE0": 0.33, "HISS": 0.49, "HSE06, relaxed": 0.33}, "barrier_eV": {"r²SCAN": 0.42, "HSE06": 0.5, "DD-PBE0": 0.51, "HISS": 0.61, "HSE06, relaxed": 0.5}, "barrier's_range_across_methods": {"eV": 0.19, "percent_of_their_mean": 37}, "zero-point_change_eV": -0.03, "rates": {"100 °C": {"prefactor_THz": 11.0, "log10_of_the_rate_per_second": {"r²SCAN": 7.4, "HSE06": 6.3, "DD-PBE0": 6.2, "HISS": 4.8, "HSE06, relaxed": 6.2}, "range_in_decades": 2.5}, "250 °C": {"prefactor_THz": 9.4, "log10_of_the_rate_per_second": {"r²SCAN": 9.0, "HSE06": 8.2, "DD-PBE0": 8.1, "HISS": 7.1, "HSE06, relaxed": 8.1}, "range_in_decades": 1.8}, "400 °C": {"prefactor_THz": 9.0, "log10_of_the_rate_per_second": {"r²SCAN": 9.8, "HSE06": 9.2, "DD-PBE0": 9.1, "HISS": 8.4, "HSE06, relaxed": 9.2}, "range_in_decades": 1.4}}}, {"hop": "the vacancy moves", "saddles_on_the_way": 2, "film's_change": {"furthest_move": "O by 1.71 Å", "move_over_0.5_Å": "7 O, 1 Zn, 1 Ga and 2 In", "bonds_broken": "4 In–O, 1 Ga–O and 1 Zn–O", "bonds_made": "6 In–O, 2 Ga–O and 2 Zn–O"}, "saddle": {"its_unstable_mode_moves_most": "O", "moving_O's_metals": "Zn at 1.86 Å (4 O), In at 1.99 Å (5 O), In at 2.19 Å (5 O)", "atoms_within_3.5_Å_of_the_moving_O_xyz": "O 0.00 0.00 0.00; Zn 0.82 0.68 1.53; In -1.64 -1.06 -0.39; In 1.55 0.36 -1.51; O 2.42 0.88 0.33; O -0.06 0.86 -2.71; O 2.17 -1.62 -1.34; O -2.78 0.92 -0.84; O -0.53 -3.03 -0.75; Ga 1.29 -2.92 -0.36; O -2.79 -0.91 1.31; O -0.17 0.98 3.17; In -2.08 2.61 0.26; O 2.11 -0.39 2.65", "imaginary_wavenumber_cm⁻¹": 77}, "end": {"metals_about_the_emptied_site": "InGaZn"}, "end_over_the_start_eV": {"r²SCAN": 0.33, "HSE06": 0.54, "DD-PBE0": 0.58, "HISS": 0.84, "HSE06, relaxed": 0.53}, "barrier_eV": {"r²SCAN": 0.52, "HSE06": 0.68, "DD-PBE0": 0.71, "HISS": 0.88, "HSE06, relaxed": 0.67}, "barrier's_range_across_methods": {"eV": 0.36, "percent_of_their_mean": 52}, "zero-point_change_eV": -0.09, "rates": {"100 °C": {"prefactor_THz": 250.0, "log10_of_the_rate_per_second": {"r²SCAN": 7.4, "HSE06": 5.3, "DD-PBE0": 4.9, "HISS": 2.6, "HSE06, relaxed": 5.3}, "range_in_decades": 4.8}, "250 °C": {"prefactor_THz": 170.0, "log10_of_the_rate_per_second": {"r²SCAN": 9.2, "HSE06": 7.7, "DD-PBE0": 7.4, "HISS": 5.8, "HSE06, relaxed": 7.8}, "range_in_decades": 3.4}, "400 °C": {"prefactor_THz": 150.0, "log10_of_the_rate_per_second": {"r²SCAN": 10.3, "HSE06": 9.1, "DD-PBE0": 8.9, "HISS": 7.6, "HSE06, relaxed": 9.1}, "range_in_decades": 2.7}}, "notes": ["In HISS there is little or no barrier back, so the end wouldn't last."]}, {"hop": "the vacancy moves", "saddles_on_the_way": 2, "film's_change": {"furthest_move": "O by 2.01 Å", "move_over_0.5_Å": "16 O, 7 In and 1 Zn", "bonds_broken": "6 In–O, 1 Ga–O and 2 Zn–O", "bonds_made": "9 In–O, 1 Ga–O and 2 Zn–O"}, "saddle": {"its_unstable_mode_moves_most": "O", "moving_O's_metals": "Zn at 1.83 Å (4 O), In at 2.12 Å (5 O), In at 2.56 Å (5 O), In at 2.64 Å (5 O)", "atoms_within_3.5_Å_of_the_moving_O_xyz": "O 0.00 0.00 0.00; Zn 1.51 -0.45 -0.95; In -1.14 -1.60 0.79; O -2.18 1.05 0.17; In -0.96 1.54 1.80; In -1.34 1.54 -1.67; O 1.12 1.69 1.97; Zn 2.19 -0.13 1.98; O 2.69 -1.27 0.46; O 0.95 -1.76 -2.28; O -2.31 -1.92 -1.02; O 0.50 -2.88 1.25; O -0.05 3.19 -0.99; O -1.00 -1.30 2.91; In -1.04 -2.00 -2.64", "imaginary_wavenumber_cm⁻¹": 95}, "end": {"metals_about_the_emptied_site": "In2Zn2"}, "end_over_the_start_eV": {"r²SCAN": 0.1, "HSE06": 0.34, "DD-PBE0": 0.39, "HISS": 0.65, "HSE06, relaxed": 0.33}, "barrier_eV": {"r²SCAN": 0.57, "HSE06": 0.73, "DD-PBE0": 0.77, "HISS": 0.96, "HSE06, relaxed": 0.73}, "barrier's_range_across_methods": {"eV": 0.39, "percent_of_their_mean": 52}, "zero-point_change_eV": -0.09, "rates": {"100 °C": {"prefactor_THz": 210.0, "log10_of_the_rate_per_second": {"r²SCAN": 6.6, "HSE06": 4.4, "DD-PBE0": 3.9, "HISS": 1.3, "HSE06, relaxed": 4.5}, "range_in_decades": 5.3}, "250 °C": {"prefactor_THz": 150.0, "log10_of_the_rate_per_second": {"r²SCAN": 8.7, "HSE06": 7.1, "DD-PBE0": 6.8, "HISS": 4.9, "HSE06, relaxed": 7.2}, "range_in_decades": 3.8}, "400 °C": {"prefactor_THz": 130.0, "log10_of_the_rate_per_second": {"r²SCAN": 9.9, "HSE06": 8.6, "DD-PBE0": 8.4, "HISS": 6.9, "HSE06, relaxed": 8.7}, "range_in_decades": 2.9}}}]}, {"charge": "0", "start": {"vacant_O_site_in_the_perfect_film": {"its_metals_(and_how_many_O_each_has)": "In at 2.16 Å (5 O), In at 2.19 Å (6 O), In at 2.28 Å (5 O), In at 2.40 Å (6 O)", "Bader_charge_e": -1.28, "electron's_potential_energy_over_the_mean_at_O_eV": 0.22}, "trapped_electrons": {"of_the_highest_filled_level": "In with 4 O has 20% (and gains 0.61 e), In with 4 O has 14% (and gains 0.41 e)", "closest_of_those_metals": "In–In at 2.91 Å, against 3.28 in the perfect film"}}, "search": "13 relaxations at neighbouring places, 12 NEBs and 14 saddles", "ionising": "It can give electrons to the conduction band. In r²SCAN the lowest such way found has its top 0.12 eV over the start. That is only an upper bound, and has no rate, since the band lies well over its true edge at this k-point.", "hops": "None with a converged saddle and its electrons trapped all the way was found within about 3.5 eV, which doesn't show that there is none."}], "note_on_the_runs": "A run of rough relaxations has up to four, with the time of all and the steps of the longest.", "run_times": ["rough r²SCAN relaxations of a search, in our DFT code, 11 runs (170 atoms): 51 to 701 s each on 8 vCPUs (AMD EPYC).", "rough r²SCAN bands, with their saddles and descents, in our DFT code, 44 runs (170 atoms): 142 to 1,676 s each on 8 vCPUs (AMD EPYC, Intel Xeon).", "r²SCAN saddle search and single point, in our DFT code, 4 runs (170 atoms): 270 to 493 s each on 8 vCPUs (AMD EPYC, Intel Xeon).", "single points in HSE06, DD-PBE0, HISS, with the search for lower states, in our DFT code, 6 runs (170 atoms): 40 to 56 s each on one H200.", "HSE06 saddle search and single point, in our DFT code, 3 runs (170 atoms): 36 to 50 s each on one H200.", "r²SCAN relaxation and single point, in our DFT code, 3 runs (170 atoms): 252 to 300 s each on 8 vCPUs (AMD EPYC).", "HSE06 relaxation and single point, in our DFT code, 2 runs (170 atoms): 27 to 28 s each on one H100.", "the whole cell's rough r²SCAN force constants, by finite differences, in our DFT code (170 atoms): 232 s on one H100.", "the whole cell's rough r²SCAN force constants, by finite differences, in our DFT code, 3 runs (170 atoms): 180 to 222 s each on one H200.", "HSE06 relaxation and single point, in our DFT code (170 atoms): 30 s on one H200.", "the whole cell's rough r²SCAN force constants, by finite differences, in our DFT code (170 atoms): 4,238 s on 16 vCPUs (AMD EPYC).", "single points in r²SCAN, HSE06, DD-PBE0, HISS, with the search for lower states, in our DFT code, 3 runs (170 atoms): 44 to 60 s each on one H100."]}